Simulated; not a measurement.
{"formula": "Zr2Rh3Cu", "space_group": "P-3m1", "property": "plasma frequency and Fermi velocity", "method": {"name": "r²SCAN", "program": "The DFT code and BoltzTraP2 26.3.1", "known_error": "In our tests on 28 metals, its plasma frequencies missed the measured ones by 13% in the median and were mostly too high, most of all in the magnets Fe and FeSn, at 1.7 and 2.6 times the measured."}, "notes": ["BoltzTraP2 interpolated the bands from 1661 irreducible k-points. The sums over the Fermi surface are at 300 K, without spin–orbit coupling. The plasma frequency is Drude's, unscreened. All electrons are taken to have one mean free path λ, which isn't calculated. Correlations that make electrons heavier are left out."], "structure": {"cell": {"a": 4.499, "c": 5.426}, "sites": [["Zr", "2d", "1/3", "2/3", 0.2007], ["Rh", "1a", 0, 0, 0], ["Rh", "2d", "1/3", "2/3", 0.6933], ["Cu", "1b", 0, 0, 0.5]], "relaxed_in": "r²SCAN", "starting_structure": "a guess, made by putting other elements into another crystal's structure, and relaxing or resizing it with learned potentials"}, "values": {"plasma_frequency_eV": 3.37, "rms_fermi_velocity_1e5_m_per_s": 4.56, "resistivity_times_mean_free_path_1e-16_ohm_m2": 21.7, "lowest_plasma_frequency_eV": 3.36, "highest_plasma_frequency_eV": 3.38, "resistivity_times_mean_free_path_along_best_axis_1e-16_ohm_m2": 20.8, "resistivity_times_mean_free_path_along_worst_axis_1e-16_ohm_m2": 22.2}, "ground_state": {"method": "r²SCAN", "program": "dft", "energy_above_hull_meV_per_atom": 0, "magnetic_order": "none"}, "notes_on_the_results": {"notes": ["The plasma frequency is 3.36 eV in the ab plane and 3.38 along c, with a root mean square of 3.37. On their own k-mesh, these sums have 0.33 states per eV and atom at the Fermi level.", "The resistivity times λ is 22.2 × 10⁻¹⁶ Ω m² in the ab plane and 20.8 along c, with a harmonic mean of 21.7."]}, "run_times": {"this_property": ["r²SCAN single point with band energies, 5 runs (6 atoms, 486 k-points): from 14 s (bands at 101 k-points) to 24 s (bands at 320 k-points) on 4 vCPUs (AMD EPYC), summing to 1.7 min.", "r²SCAN single point with band energies, 3 runs (6 atoms, 486 k-points): from 13 s (bands at 831 k-points) to 14 s (bands at 830 k-points) on 16 vCPUs (AMD EPYC), summing to 41 s.", "BoltzTraP2, band interpolation and Boltzmann transport, 4 runs (6 atoms): from 5 s (3 bands, 101 irreducible k-points) to 15 s (4 bands, 1,661 irreducible k-points) on 4 vCPUs (AMD EPYC), summing to 32 s.", "Together these used 20 vCPU-minutes."]}}